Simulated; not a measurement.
{"formula": "Rb2IrH7", "space_group": "C2/c", "property": "orbital make-up of the electronic states", "method": {"name": "r²SCAN, with Löwdin's projections of the states", "program": "our DFT code", "known_error": "In our tests on 61 crystals, our DFT code and VASP agreed within 0.05 eV on a centre and 1 point on a share nine times in ten, but another choice of orbitals often changes a share by 10 to 60% of itself, and typically moves a centre by 0.1 eV, or by 0.3 for an early metal's d and 0.7 for a metal's p."}, "notes": ["Our DFT code projects the states on free atoms' orbitals, made orthogonal by Löwdin's method, and our own script averages over energy, so counts and shares are approximate.", "A shell's centre is the mean energy of the middle 80% of its filled states, over all its element's atoms, and its marks are the means around their 10% and 90% points. Its count includes its share of the bonds, so a formally empty shell has one too.", "Energies are from the valence-band top, and states are counted down to −12 eV, or −17 for Rb 4p. A shell may have gaps between its marks, so its centre is a mean and needn't be a level. Weight in a distant band can pull a mark far out, and the centre too.", "The shares of the highest filled and the lowest empty state are means over any states that are degenerate with them. Those within 0.3 eV can differ, since a flatter band nearby can outweigh that state.", "These states are calculated without spin–orbit coupling, which would split Ir 5d and Rb 4p.", "The remaining notes are on the crystal's structure and ground state.", "The gap in r²SCAN is typically 20 to 30% too narrow, by our tests.", "With spin–orbit coupling a gap in r²SCAN is usually too narrow, so it needn't be nearer the real one than the gap without."], "caution": "Some of these results are doubtful; see the notes after them.", "structure": {"cell": {"a": 13.287, "b": 5.369, "c": 10.634, "beta": 127.02}, "sites": [["Rb", "8f", 0.1575, 0.0005, 0.0531], ["Ir", "4e", 0, 0.4964, 0.25], ["H", "4e", 0, 0.7969, 0.25], ["H", "8f", 0.0604, 0.2534, 0.2239], ["H", "8f", 0.0788, 0.4002, 0.6887], ["H", "8f", 0.1259, 0.4971, 0.4386]], "relaxed_in": "r²SCAN", "starting_structure": "a guess, made by putting other elements into another crystal's structure, and relaxing or resizing it with learned potentials"}, "values": {"filled_shells": {"Rb 4p": {"electrons_per_atom": 6.0, "centre_eV": -9.89, "lower_mark_eV": -10.2, "upper_mark_eV": -9.7}, "Ir 5d": {"electrons_per_atom": 7.9, "centre_eV": -1.72, "lower_mark_eV": -3.7, "upper_mark_eV": -0.1}, "H 1s": {"electrons_per_atom": 1.2, "centre_eV": -2.12, "lower_mark_eV": -5.3, "upper_mark_eV": -0.5}}, "shares_within_0.3_eV_of_the_valence_band_top_percent": {"Ir 5d": 94, "H 1s": 4, "the rest": 2}, "shares_within_0.3_eV_of_the_conduction_band_bottom_percent": {"H 1s": 27, "Ir 5d": 19, "the rest": 54}, "shares_of_the_highest_filled_state_percent": {"Ir 5d": 92, "H 1s": 6, "the rest": 2}, "shares_of_the_lowest_empty_state_percent": {"H 1s": 20, "Ir 5d": 19, "the rest": 60}}, "ground_state": {"method": "r²SCAN", "program": "our DFT code", "energy_above_hull_meV_per_atom": 8, "magnetic_order": "none"}, "notes_on_the_results": {"notes": ["The highest energy at which Rb 4p holds most of the states is −9.62 eV, and the next band begins 3.50 eV above that.", "The rest of the states lies in shells that aren't named, such as most elements' outer s, or in no orbital, as between the atoms. At the conduction-band bottom it is so large that the named shells are a poor description. Most metals' empty p shells aren't projected on, so their neighbours' counts and shares take in part of that weight.", "The remaining notes are on the crystal's structure and ground state.", "The crystal lies 8 meV per atom above another structure of this formula, one from our own calculations in space group P2_1."]}, "run_times": {"this_property": ["Our DFT code, r²SCAN single point with density of states (20 atoms, 6×6×6 k-mesh, 12×12×12 k-mesh for the density of states): 83 s on 16 vCPUs (Intel Xeon)."]}}